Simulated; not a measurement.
{"formula": "Ta3FeAl2C", "space_group": "Fd-3m", "property": "a calculation that gave no result", "of": {"calculation": "magnetocrystalline anisotropy", "settings": {"functional": "r2SCAN", "self-consistent": false}}, "method": {"name": "magnetocrystalline anisotropy, for the crystal as relaxed in r²SCAN", "program": "dft"}, "notes": ["The remaining notes are on the crystal's structure and ground state.", "r²SCAN can give a metal moments that are too large, or that the real one lacks, and can choose the wrong order."], "structure": {"origin_choice": 2, "cell": {"a": 11.573}, "sites": [["Ta", "48f", 0.433, 0.125, 0.125], ["Fe", "16c", 0, 0, 0], ["Al", "32e", 0.2073, 0.2073, 0.2073], ["C", "16d", 0.5, 0.5, 0.5]], "relaxed_in": "r²SCAN", "starting_structure": "a guess, made by putting other elements into another crystal's structure, and relaxing or resizing it with learned potentials"}, "ground_state": {"method": "r²SCAN", "program": "dft", "energy_above_hull_meV_per_atom": 0, "magnetic_order": "antiferromagnetic"}, "notes_on_the_results": {"notes": ["The anisotropy is not settled, since the spins' response to spin–orbit coupling comes out unstable. An unstable response may be the method's fault, or the calculated collinear order may be no minimum."]}, "run_times": {"this_calculation": ["r²SCAN single point with force-theorem magnetic anisotropy, stopped by an error, 3 runs (28 atoms, 5×5×5 k-mesh, spin-polarised): 98 s to 8.7 min each on 16 vCPUs, summing to 14 min."]}}